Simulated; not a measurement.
{"property": "segregation of a dopant, solute or vacancy to a planar fault", "host": "AlN", "host_structure": "wurtzite", "fault": "prismatic stacking fault on (1 1 -2 0), with a shift of 1/2[1 -1 0 1]", "guest": "Y on a site of Al, neutral", "series": ["Guests on sites of Al at the prismatic stacking fault on (1 1 -2 0), with a shift of 1/2[1 -1 0 1] in wurtzite AlN"], "definition": "A segregation energy is that of the cell with the guest at a site, less that with it at the reference, 11.8 Å from the fault's middle. A negative one means that the fault binds the guest. The record is for this charge alone, which needn't be the stable one.", "method": "r²SCAN, with plane waves and PAW, in a fixed periodic cell of 240 sites, in which the faults lie 23 Å apart and the guest 10.0 Å from its images. The learned potential PET-MAD, which knows no charge, relaxed 24 starts, with the guest or its neighbours pushed off each site. r²SCAN relaxed every atom, from each ideal site, shaken and without symmetry. The plane waves faded out smoothly about a cutoff of 510 eV, with Gaussian smearing of 0.01 eV, and energies are taken to zero width. The k-mesh was 2×2×1, shifted off Γ. The DFT code's search for lower electronic states ran on each final structure, and included magnetic ones. HSE06 and PBEsol repeated the main sites as single points on r²SCAN's structures, at 480 and 480 eV. The structures were scaled by 1.002 for PBEsol, which brings the pure host to that functional's own volume. There is no spin–orbit coupling, and no vibration or temperature. Neighbours are listed out to 2.30 Å, or to 1.22 times the nearest one's distance if that is more.", "known_errors": "No segregation energy has been checked against a measurement. Wider or longer cells moved ten guests' energies by 0.003 eV (3%) on average, and at most by 0.019. A search with about three times the starts, and harder shakes, changed one of 32 cases drawn at random by over 0.01 eV: an interstitial H, by 0.08. None of those guests had a lone pair.", "segregation_energy_on_the_site_nearest_the_fault's_middle_eV": {"r2SCAN": -0.539, "HSE06": -0.5, "PBEsol": -0.489}, "agreement": "The methods agree on the sign. They span 0.05, or 10% of their mean size.", "sites": [{"height_ang": -0.9, "segregation_energy_eV": {"r2SCAN": -0.539, "HSE06": -0.5, "PBEsol": -0.489}, "r2SCAN": {"without_the_guest": {"neighbours_ang": "1 N at 1.863, 2 N at 1.898, 1 N at 1.947", "bader_charge_e": 2.49}, "neighbours_ang": "1 N at 2.160, 1 N at 2.169, 1 N at 2.209, 1 N at 2.347", "move_off_the_site_ang": 0.39, "bader_charge_e": 2.0, "gap_on_a_mesh_that_misses_the_band_edges_eV": 4.33}}, {"height_ang": -2.42, "segregation_energy_eV": {"r2SCAN": 0.319, "HSE06": 0.307, "PBEsol": 0.276}, "r2SCAN": {"without_the_guest": {"neighbours_ang": "1 N at 1.845, 1 N at 1.879, 2 N at 1.895", "bader_charge_e": 2.5}, "neighbours_ang": "1 N at 2.100, 1 N at 2.157, 1 N at 2.171, 1 N at 2.195", "move_off_the_site_ang": 0.07, "bader_charge_e": 1.97, "gap_on_a_mesh_that_misses_the_band_edges_eV": 4.86}}, {"height_ang": -3.98, "segregation_energy_eV": {"r2SCAN": -0.032}, "r2SCAN": {"without_the_guest": {"neighbours_ang": "3 N at 1.889, 1 N at 1.899", "bader_charge_e": 2.5}, "neighbours_ang": "2 N at 2.160, 1 N at 2.167, 1 N at 2.206", "move_off_the_site_ang": 0.08, "bader_charge_e": 1.97, "gap_on_a_mesh_that_misses_the_band_edges_eV": 5.05}}, {"height_ang": -5.53, "segregation_energy_eV": {"r2SCAN": 0.013}, "r2SCAN": {"without_the_guest": {"neighbours_ang": "3 N at 1.888, 1 N at 1.900", "bader_charge_e": 2.5}, "neighbours_ang": "3 N at 2.160, 1 N at 2.207", "move_off_the_site_ang": 0.07, "bader_charge_e": 1.97, "gap_on_a_mesh_that_misses_the_band_edges_eV": 5.16}}, {"height_ang": -10.19, "segregation_energy_eV": {"r2SCAN": -0.002}, "r2SCAN": {"without_the_guest": {"neighbours_ang": "3 N at 1.888, 1 N at 1.900", "bader_charge_e": 2.5}, "neighbours_ang": "3 N at 2.160, 1 N at 2.206", "move_off_the_site_ang": 0.07, "bader_charge_e": 1.97, "gap_on_a_mesh_that_misses_the_band_edges_eV": 5.21}}, {"height_ang": 11.75, "role": "the reference", "stands_at_eV": 0.0, "r2SCAN": {"without_the_guest": {"neighbours_ang": "3 N at 1.888, 1 N at 1.900", "bader_charge_e": 2.5}, "neighbours_ang": "3 N at 2.160, 1 N at 2.206", "move_off_the_site_ang": 0.07, "bader_charge_e": 1.97, "gap_on_a_mesh_that_misses_the_band_edges_eV": 5.22}}], "relaxation_volume_at_the_reference_from_the_cell's_pressure_r2SCAN_ang3": 12.9, "clean_fault_r2SCAN": {"energy_mJ_per_m2": 1136, "expansion_along_the_normal_ang": 0.19, "volume_for_each_site_ang3": 10.49}, "perfect_crystal_r2SCAN": {"space_group": "P6_3mc (186)", "unstrained_cell_to_which_the_indices_refer": {"a_ang": 3.107, "b_ang": 3.107, "c_ang": 4.979, "alpha": 90.0, "beta": 90.0, "gamma": 120.0}, "bulk_modulus_at_fixed_shape_and_sites_GPa": 211, "unstrained_gap_eV": 4.91}, "structures_r2SCAN": {"about": "The atoms are those nearest the guest, in Å from it, with z along the fault's normal.", "cell_ang": [[9.958, 0.0, 0.0], [0.0, 10.763, 0.0], [-2.489, 0.0, 23.493]], "at_a_height_of_-0.9_ang": ["Y 0.000 0.000 0.000", "N 0.640 0.688 -1.945", "N 0.650 -0.459 2.017", "N -2.192 -0.261 -0.078", "N 0.532 -2.286 -0.039", "Al -0.060 -2.201 1.748", "N 2.925 -0.273 -0.086", "Al -0.056 2.383 -1.757", "Al 2.474 0.585 -1.713", "Al 2.489 -0.432 1.807", "N 0.512 3.063 -0.100", "Al -2.640 0.566 -1.654", "Al -2.643 -0.392 1.746", "Al 2.403 -2.171 -0.081", "Al -0.072 -0.349 -3.272", "Al -2.592 -2.137 -0.096", "Al -0.069 0.512 3.349", "N -1.975 -2.217 1.709", "Al -0.076 -3.059 -1.592", "N -1.959 2.332 -1.651"], "at_the_reference": ["Y 0.000 0.000 0.000", "N 0.609 1.026 1.801", "N 0.609 1.026 -1.801", "N 0.607 -2.074 0.000", "N -2.206 -0.003 0.000", "N 2.918 -0.002 0.000", "Al 2.465 0.929 1.624", "Al 2.465 0.929 -1.624", "Al 2.464 -1.873 0.000", "Al -0.067 2.736 -1.619", "Al -0.067 2.736 1.619", "Al -0.068 -2.769 -1.576", "Al -0.068 -2.769 1.576", "Al -0.069 0.016 -3.192", "Al -0.069 0.016 3.192", "Al -2.634 0.903 1.577", "Al -2.634 0.903 -1.577", "Al -2.633 -1.821 0.000"]}, "run_times": ["r²SCAN relaxation of the perfect crystal, in the DFT code (4 atoms): 10 s on 8 vCPUs (AMD EPYC).", "a search of a boundary's structures on the learned potential PET-MAD (60 atoms): 63 s on 16 vCPUs (AMD EPYC).", "r²SCAN relaxation of a fault, with single points of it and of the perfect crystal, in the DFT code (60 atoms): 410 s on 16 vCPUs (AMD EPYC).", "a search of a guest's sites and forms on the learned potential PET-MAD (240 atoms): 108 s on 16 vCPUs (Intel Xeon).", "r²SCAN runs of the wide cell without a guest, in the DFT code, 2 runs (240 atoms): 11 to 88 s each on 16 vCPUs (AMD EPYC).", "r²SCAN relaxation and single point of a guest at one site, in the DFT code, 6 runs (240 atoms): 186 to 787 s each on 16 vCPUs (AMD EPYC, Intel Xeon).", "HSE06 single points on r²SCAN's structures, in the DFT code (240 atoms): 57 s on one H100.", "PBEsol search for the perfect crystal's volume, in the DFT code (4 atoms): 4 s on 8 vCPUs (AMD EPYC).", "PBEsol single points on r²SCAN's structures, in the DFT code, 3 runs (240 atoms): 151 to 252 s each on 16 vCPUs (AMD EPYC 9755, Intel Xeon, Intel Xeon Platinum 8259CL)."]}